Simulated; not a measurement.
{"material": "F-43m TiCoSb(100) on Cmce LaOS(201)", "family": "junctions of semiconductors and insulators", "design": {"substrate": "LaOS", "film": "TiCoSb", "fit": 1}, "method": "One abrupt interface between two stoichiometric slabs in vacuum, at 0 K, with the film strained to the substrate. Indices are on the axes of each space group's standard setting. Each crystal was relaxed beforehand in r²SCAN+rVV10 in VASP. The learned potential PET-MAD ranked its faces and endings, and with D3 chose the arrangement, and but for magnetic metals and some other magnets set the film's thinning and inner displacements and each slab's far face, which DFT holds as they are. r²SCAN+rVV10 in our DFT code (PAW, 480 eV, dipole correction) relaxed up to 6 Å on each side of the interface, and the same atoms of each slab alone, for up to three pairs of endings. The values are those of the pair with the highest work of separation less the cost of its two cuts, which is the potential's less what the bare slabs gain in DFT. Band edges are those of the unstrained bulk crystals in HSE06, plus any spin–orbit shift from r²SCAN in VASP, lined up by the atoms' potentials in each slab's middle, and followed to the interface along any field there.", "check_against_measurements": {"summary": "The valence offsets were compared with published measurements on 103 pairs, whatever face was measured, and the conduction offsets on 40, many of them derived from measured gaps. They were 0.91 and 0.93 eV off (root mean square). Half of the valence offsets were within 0.38 eV, but 19 missed by over 1 eV, and the worst by 3.9 eV. Sorted afterwards, those with a face that is said to be made neutral by a partly filled plane, or with a warning of a field, did no better than predicting no change, and those with a gap of over 6 eV were about 1.2 eV off. The work and the dipole are unchecked. About a fifth of the library was added after this comparison: most of its magnets, ordered alloys and semimetals, every crystal of over 24 atoms, and those with Pr, Nd or a noble gas.", "properties": {"valence offset": {"bar": "missed, with a mean error in a change of 0.92 eV, against a bar of 0.35 and 1.76 for predicting no change", "least_change_taken_as_resolved": "0.95 eV"}, "conduction offset": {"bar": "missed, with a mean error in a change of 0.70 eV, against a bar of 0.35 and 1.42 for predicting no change", "least_change_taken_as_resolved": "0.95 eV"}}}, "known_limit": "Our DFT code often warns that a k-mesh, which is shifted off Γ, lacks the crystal's symmetry. For 107 bulk crystals with that warning, the HSE06 gaps were within 0.1 eV of VASP's. Its effect on the slabs is untested.", "warnings": ["Nothing tests how far the two crystals would react in time, or whether this interface could be grown. Other faces, endings or oxygen contents can give very different values."], "caution": "Some of these results are doubtful; see the notes after them.", "substrate": {"formula": "LaOS", "space_group": "Cmce", "lattice_lengths_A": [13.189, 5.927, 5.923], "face": "(201)", "cells_in_the_ending": 1, "outer_planes_before_relaxing": "O, LaS at 0.4 Å, LaS at 1.8 Å, O₂ at 2.2 Å (the cut goes through a plane of O₂, and leaves it partly filled, with O)", "on_the_relaxed_bare_face": "each element's outermost atom lies at a depth of 0.0 Å for S, 0.1 Å for O and 0.4 Å for La", "hse06_gap_eV": 2.51, "r2scan_rvv10_gap_without_spin_orbit_coupling_eV": 1.82, "spin_orbit_coupling_included": true, "bare_ionisation_energy_eV": 4.65, "bare_electron_affinity_eV": 2.13}, "film": {"formula": "TiCoSb", "space_group": "F-43m", "lattice_lengths_A": [5.84, 5.84, 5.84], "face": "(100)", "cells_in_the_ending": 2, "outer_planes_before_relaxing": "Co, Ti₂Sb₂ at 1.5 Å, Co₂ at 2.9 Å", "on_the_relaxed_bare_face": "each element's outermost atom lies at a depth of 0.0 Å for Co, 1.0 Å for Sb and 1.2 Å for Ti", "note": "The lattice lengths are the unstrained crystal's, and the bare levels the strained film's.", "hse06_gap_eV": 1.4, "r2scan_rvv10_gap_without_spin_orbit_coupling_eV": 1.21, "spin_orbit_coupling_included": true, "bare_ionisation_energy_eV": 4.68, "bare_electron_affinity_eV": 3.28}, "fit": "6 cells of TiCoSb(100) on 2 of LaOS(201), with [010] along [010], in 105.1 Å² and 252 atoms; the film is strained by +1.5% and +1.2% in the plane and −0.5% along its normal", "values": {"valence_offset_eV": 0.17, "conduction_offset_eV": -0.95, "work_of_separation_J_per_m2": 1.78, "shortest_distance_across_A": 1.74, "interface_dipole_eV": 0.2, "alignment": "straddling (type I), with the lower conduction edge in TiCoSb and the higher valence edge in TiCoSb"}, "standard_errors": {}, "definitions": {"valence_offset_eV": "The film's valence edge less the substrate's.", "conduction_offset_eV": "The film's conduction edge less the substrate's.", "work_of_separation_J_per_m2": "The energy to part the interface into two relaxed slabs, with the film still strained.", "shortest_distance_across_A": "The shortest distance between an atom of the substrate and one of the film.", "interface_dipole_eV": "How far joining raises the film's levels against the substrate's, from where a common vacuum level puts them."}, "search": ["the learned potential PET-MAD, with D3's dispersion, relaxed 32 placings, and has a work of separation of 1.71 J/m² for this one", "LaOS ends, before relaxing and in one cell of its face, in O, LaS at 0.4 Å, LaS at 1.8 Å, O₂ at 2.2 Å (the cut goes through a plane of O₂, and leaves it partly filled, with O)", "TiCoSb(100) is made neutral by a partly filled outer plane, and ends, before relaxing and in 2 cells of its face, in Co, Ti₂Sb₂ at 1.5 Å, Co₂ at 2.9 Å"], "other_endings": [], "bonding": "shortest distance across 1.74 Å (Ti–O, the film's atom first); contacts within 1.17 times their covalent radii and 0.7 Å of both atoms' shortest: Ti–O 1.9 per nm² at 1.74–1.83 Å, Co–O 1.0 per nm² at 1.96 Å, Co–S 2.9 per nm² at 2.19–2.42 Å, Ti–S 1.9 per nm² at 2.27–2.30 Å, Ti–La 1.9 per nm² at 3.29–3.39 Å, Sb–La 1.9 per nm² at 3.53–3.60 Å", "structure": {"cell_A": [[5.927, 0.0, 0.0], [0.0, 17.728, 0.0], [0.0, 0.0, 57.6]], "symbols": "O La S S La O O La S S La O O La S S La O O La S S La O O La S S La O O La S S La O O La S S La O O La S S La O O La S S La O O La S S La O O La S S La O O La S S La O O La S S La O O La S S La O O La S S La O O La S S La O O La S S La O O La S S La O Co Ti Sb Ti Sb Co Co Ti Sb Ti Sb Co Co Ti Sb Ti Sb Co Co Ti Sb Ti Sb Co Co Ti Sb Ti Sb Co Co Ti Sb Ti Sb Co Co Ti Sb Ti Sb Co Co Ti Sb Ti Sb Co Co Ti Sb Ti Sb Co Co Ti Sb Ti Sb Co Co Ti Sb Ti Sb Co Co Ti Sb Ti Sb Co Co Ti Sb Ti Sb Co Co Ti Sb Ti Sb Co Co Ti Sb Ti Sb Co Co Ti Sb Ti Sb Co Co Ti Sb Ti Sb Co Co Ti Sb Ti Sb Co Co Ti Sb Ti Sb Co Co Ti Sb Ti Sb Co Co Ti Sb Ti Sb Co Co Ti Sb Ti Sb Co Co Ti Sb Ti Sb Co Co Ti Sb Ti Sb Co", "substrate_atoms": 108, "positions_from_the_learned_potential_A": [[1.78, 4.88, 7.12], [0.29, 3.35, 7.52], [4.67, 0.84, 7.02], [3.1, 9.41, 8.54], [2.88, 5.38, 8.9], [1.63, 3.46, 9.4], [4.57, 3.62, 9.14], [3.19, 1.59, 9.57], [0.79, 7.49, 9.78], [5.17, 6.52, 10.85], [0.09, 3.4, 11.18], [1.58, 1.47, 11.41], [4.52, 1.61, 11.5], [2.97, 8.54, 11.77], [2.23, 5.52, 11.98], [3.7, 4.49, 13.09], [2.96, 1.43, 13.33], [4.41, 8.43, 13.64], [1.45, 8.43, 13.64], [5.93, 6.57, 13.96], [0.74, 3.5, 14.19], [5.19, 2.51, 15.3], [2.96, 8.31, 15.53], [4.48, 6.45, 15.85], [1.51, 6.45, 15.85], [2.96, 4.59, 16.16], [2.22, 1.52, 16.4], [3.7, 0.53, 17.5], [5.93, 6.34, 17.73], [4.41, 4.47, 18.05], [1.45, 4.47, 18.05], [5.93, 2.61, 18.37], [3.7, 8.41, 18.6], [2.22, 7.42, 19.7], [2.96, 4.36, 19.94], [4.48, 2.49, 20.25], [1.51, 2.49, 20.25], [2.96, 0.63, 20.57], [5.19, 6.43, 20.8], [0.72, 5.43, 21.96], [0.02, 2.4, 22.17], [4.43, 0.5, 22.47], [1.44, 0.48, 22.43], [2.96, 7.5, 22.75], [3.73, 4.44, 23.09], [2.15, 3.5, 24.16], [2.95, 0.53, 24.27], [1.49, 7.41, 24.77], [4.49, 7.46, 24.68], [5.89, 5.57, 25.0], [5.6, 1.95, 25.47], [2.33, 1.06, 27.0], [3.02, 8.28, 26.3], [4.89, 4.96, 27.0], [4.74, 13.74, 7.12], [3.26, 12.21, 7.52], [1.7, 9.71, 7.02], [0.14, 0.54, 8.54], [5.84, 14.24, 8.9], [4.6, 12.33, 9.4], [1.6, 12.49, 9.14], [0.23, 10.46, 9.57], [3.75, 16.35, 9.78], [2.21, 15.38, 10.85], [3.06, 12.27, 11.18], [4.54, 10.33, 11.41], [1.56, 10.48, 11.5], [0.01, 17.4, 11.77], [5.19, 14.38, 11.98], [0.74, 13.36, 13.09], [5.93, 10.29, 13.33], [1.45, 17.29, 13.64], [4.41, 17.29, 13.64], [2.96, 15.43, 13.96], [3.7, 12.37, 14.19], [2.22, 11.38, 15.3], [5.93, 17.18, 15.53], [1.51, 15.31, 15.85], [4.48, 15.31, 15.85], [5.93, 13.45, 16.16], [5.19, 10.39, 16.4], [0.74, 9.4, 17.5], [2.96, 15.2, 17.73], [1.45, 13.34, 18.05], [4.41, 13.34, 18.05], [2.96, 11.47, 18.37], [0.74, 17.27, 18.6], [5.19, 16.28, 19.7], [5.93, 13.22, 19.94], [1.51, 11.36, 20.25], [4.48, 11.36, 20.25], [5.93, 9.49, 20.57], [2.22, 15.29, 20.8], [3.67, 14.31, 22.0], [2.97, 11.23, 22.16], [1.44, 9.3, 22.38], [4.42, 9.34, 22.38], [5.9, 16.34, 22.75], [0.77, 13.35, 23.1], [5.1, 12.4, 24.14], [0.01, 9.44, 24.23], [4.39, 16.26, 24.78], [1.5, 16.27, 24.69], [2.86, 14.33, 25.07], [2.63, 10.7, 25.03], [5.33, 10.04, 26.96], [0.02, 16.96, 26.34], [1.97, 13.56, 27.19], [3.47, 5.59, 50.58], [2.14, 4.26, 49.33], [1.86, 7.22, 49.58], [4.82, 6.94, 49.33], [5.1, 9.89, 49.58], [0.52, 5.6, 48.0], [3.48, 8.55, 48.0], [4.96, 10.03, 46.6], [4.96, 7.07, 46.53], [2.0, 7.07, 46.6], [2.0, 4.12, 46.53], [3.48, 5.6, 45.12], [0.52, 8.55, 45.12], [2.0, 4.12, 43.67], [2.0, 7.07, 43.67], [4.96, 7.07, 43.67], [4.96, 10.03, 43.67], [0.52, 5.6, 42.21], [3.48, 8.55, 42.21], [4.96, 10.03, 40.76], [4.96, 7.07, 40.76], [2.0, 7.07, 40.76], [2.0, 4.12, 40.76], [3.48, 5.6, 39.31], [0.52, 8.55, 39.31], [2.0, 10.03, 37.86], [2.0, 7.07, 37.86], [4.96, 7.07, 37.86], [4.96, 10.03, 37.86], [0.52, 5.6, 36.4], [3.48, 8.55, 36.4], [4.96, 10.03, 34.95], [4.96, 7.07, 34.95], [2.0, 7.07, 34.95], [2.0, 10.03, 34.95], [3.48, 5.6, 33.5], [0.52, 8.55, 33.5], [2.01, 10.03, 32.06], [1.98, 7.06, 32.09], [4.94, 7.07, 32.06], [4.98, 10.04, 32.08], [0.52, 5.57, 30.56], [3.48, 8.56, 30.71], [4.98, 10.09, 29.22], [4.87, 7.05, 29.18], [1.92, 7.05, 29.3], [2.08, 10.06, 29.18], [0.54, 8.51, 27.99], [3.47, 17.41, 50.58], [2.14, 16.08, 49.33], [1.86, 1.31, 49.58], [4.82, 1.03, 49.33], [5.1, 3.98, 49.58], [0.52, 17.42, 48.0], [3.48, 2.64, 48.0], [4.96, 4.12, 46.6], [4.96, 1.16, 46.53], [2.0, 1.16, 46.6], [2.0, 15.94, 46.53], [3.48, 17.41, 45.12], [0.52, 2.64, 45.12], [2.0, 15.94, 43.67], [2.0, 1.16, 43.67], [4.96, 1.16, 43.67], [4.96, 4.12, 43.67], [0.52, 17.41, 42.21], [3.48, 2.64, 42.21], [4.96, 4.12, 40.76], [4.96, 1.16, 40.76], [2.0, 1.16, 40.76], [2.0, 15.94, 40.76], [3.48, 17.41, 39.31], [0.52, 2.64, 39.31], [2.0, 4.12, 37.86], [2.0, 1.16, 37.86], [4.96, 1.16, 37.86], [4.96, 4.12, 37.86], [0.52, 17.41, 36.4], [3.48, 2.64, 36.4], [4.96, 4.12, 34.95], [4.96, 1.16, 34.95], [2.0, 1.16, 34.95], [2.0, 4.12, 34.95], [3.48, 17.41, 33.5], [0.52, 2.64, 33.5], [1.98, 4.1, 32.0], [2.02, 1.18, 32.09], [4.98, 1.18, 32.05], [4.93, 4.1, 31.97], [0.54, 17.42, 30.71], [3.43, 2.61, 30.54], [4.99, 4.13, 28.53], [4.99, 1.12, 29.16], [2.02, 1.17, 29.22], [1.96, 4.08, 29.01], [0.55, 2.39, 27.59], [3.47, 11.5, 50.58], [2.14, 10.17, 49.33], [1.86, 13.13, 49.58], [4.82, 12.85, 49.33], [5.1, 15.8, 49.58], [0.52, 11.51, 48.0], [3.48, 14.46, 48.0], [4.96, 15.94, 46.6], [4.96, 12.98, 46.53], [2.0, 12.98, 46.6], [2.0, 10.03, 46.53], [3.48, 11.51, 45.12], [0.52, 14.46, 45.12], [2.0, 10.03, 43.67], [2.0, 12.98, 43.67], [4.96, 12.98, 43.67], [4.96, 15.94, 43.67], [0.52, 11.51, 42.21], [3.48, 14.46, 42.21], [4.96, 15.94, 40.76], [4.96, 12.98, 40.76], [2.0, 12.98, 40.76], [2.0, 10.03, 40.76], [3.48, 11.51, 39.31], [0.52, 14.46, 39.31], [2.0, 15.94, 37.86], [2.0, 12.98, 37.86], [4.96, 12.98, 37.86], [4.96, 15.94, 37.86], [0.52, 11.51, 36.4], [3.48, 14.46, 36.4], [4.96, 15.94, 34.95], [4.96, 12.98, 34.95], [2.0, 12.98, 34.95], [2.0, 15.94, 34.95], [3.48, 11.51, 33.5], [0.52, 14.46, 33.5], [2.0, 15.94, 32.09], [1.99, 12.98, 32.02], [4.96, 12.99, 32.02], [4.96, 15.94, 32.11], [0.5, 11.52, 30.56], [3.5, 14.45, 30.63], [5.01, 15.92, 29.33], [4.94, 13.01, 29.06], [2.08, 13.04, 28.93], [2.09, 16.04, 29.22], [0.49, 14.68, 27.94]], "relaxed_positions_A": [[1.78, 4.88, 7.12], [0.29, 3.35, 7.52], [4.67, 0.84, 7.02], [3.1, 9.41, 8.54], [2.88, 5.38, 8.9], [1.63, 3.46, 9.4], [4.57, 3.62, 9.14], [3.19, 1.59, 9.57], [0.79, 7.49, 9.78], [5.17, 6.52, 10.85], [0.09, 3.4, 11.18], [1.58, 1.47, 11.41], [4.52, 1.61, 11.5], [2.97, 8.54, 11.77], [2.23, 5.52, 11.98], [3.7, 4.49, 13.09], [2.96, 1.43, 13.33], [4.41, 8.43, 13.64], [1.45, 8.43, 13.64], [5.93, 6.57, 13.96], [0.74, 3.5, 14.19], [5.19, 2.51, 15.3], [2.96, 8.31, 15.53], [4.48, 6.45, 15.85], [1.51, 6.45, 15.85], [2.96, 4.59, 16.16], [2.22, 1.52, 16.4], [3.7, 0.53, 17.5], [5.93, 6.34, 17.73], [4.41, 4.47, 18.05], [1.45, 4.47, 18.05], [5.93, 2.61, 18.37], [3.7, 8.41, 18.6], [2.22, 7.42, 19.7], [2.96, 4.36, 19.94], [4.48, 2.49, 20.25], [1.51, 2.49, 20.25], [2.96, 0.63, 20.57], [5.19, 6.43, 20.8], [0.71, 5.44, 21.97], [0.02, 2.38, 22.17], [4.44, 0.49, 22.46], [1.45, 0.48, 22.43], [2.95, 7.51, 22.77], [3.72, 4.42, 23.1], [2.14, 3.51, 24.19], [2.96, 0.51, 24.27], [1.47, 7.4, 24.81], [4.47, 7.44, 24.7], [5.88, 5.56, 25.01], [5.55, 1.93, 25.47], [2.33, 1.1, 26.98], [3.03, 8.23, 26.34], [4.92, 4.89, 27.01], [4.74, 13.74, 7.12], [3.26, 12.21, 7.52], [1.7, 9.71, 7.02], [0.14, 0.54, 8.54], [5.84, 14.24, 8.9], [4.6, 12.33, 9.4], [1.6, 12.49, 9.14], [0.23, 10.46, 9.57], [3.75, 16.35, 9.78], [2.21, 15.38, 10.85], [3.06, 12.27, 11.18], [4.54, 10.33, 11.41], [1.56, 10.48, 11.5], [0.01, 17.4, 11.77], [5.19, 14.38, 11.98], [0.74, 13.36, 13.09], [5.93, 10.29, 13.33], [1.45, 17.29, 13.64], [4.41, 17.29, 13.64], [2.96, 15.43, 13.96], [3.7, 12.37, 14.19], [2.22, 11.38, 15.3], [5.93, 17.18, 15.53], [1.51, 15.31, 15.85], [4.48, 15.31, 15.85], [5.93, 13.45, 16.16], [5.19, 10.39, 16.4], [0.74, 9.4, 17.5], [2.96, 15.2, 17.73], [1.45, 13.34, 18.05], [4.41, 13.34, 18.05], [2.96, 11.47, 18.37], [0.74, 17.27, 18.6], [5.19, 16.28, 19.7], [5.93, 13.22, 19.94], [1.51, 11.36, 20.25], [4.48, 11.36, 20.25], [5.93, 9.49, 20.57], [2.22, 15.29, 20.8], [3.65, 14.32, 22.01], [2.97, 11.23, 22.17], [1.44, 9.3, 22.38], [4.42, 9.34, 22.38], [5.91, 16.33, 22.77], [0.77, 13.34, 23.13], [5.1, 12.4, 24.17], [0.01, 9.41, 24.24], [4.4, 16.24, 24.81], [1.5, 16.27, 24.72], [2.87, 14.35, 25.09], [2.63, 10.67, 25.05], [5.27, 10.04, 26.97], [0.03, 16.99, 26.37], [1.94, 13.56, 27.22], [3.48, 5.61, 50.61], [2.15, 4.28, 49.37], [1.86, 7.24, 49.61], [4.83, 6.95, 49.36], [5.11, 9.91, 49.61], [0.53, 5.62, 48.03], [3.49, 8.57, 48.03], [4.97, 10.05, 46.63], [4.97, 7.09, 46.56], [2.01, 7.09, 46.63], [2.01, 4.14, 46.56], [3.49, 5.61, 45.15], [0.53, 8.57, 45.15], [2.01, 4.14, 43.7], [2.01, 7.09, 43.7], [4.97, 7.09, 43.7], [4.97, 10.05, 43.7], [0.53, 5.61, 42.25], [3.49, 8.57, 42.25], [4.97, 10.05, 40.8], [4.97, 7.09, 40.8], [2.01, 7.09, 40.8], [2.01, 4.14, 40.8], [3.49, 5.61, 39.34], [0.53, 8.57, 39.34], [2.01, 10.05, 37.89], [2.01, 7.09, 37.89], [4.97, 7.09, 37.89], [4.97, 10.05, 37.89], [0.53, 5.61, 36.44], [3.49, 8.57, 36.44], [4.97, 10.05, 34.99], [4.97, 7.09, 34.99], [2.01, 7.09, 34.99], [2.01, 10.05, 34.99], [3.49, 5.61, 33.53], [0.53, 8.57, 33.53], [2.0, 10.05, 32.08], [2.0, 7.08, 32.13], [4.97, 7.08, 32.08], [4.98, 10.05, 32.11], [0.54, 5.62, 30.59], [3.47, 8.57, 30.7], [4.99, 10.12, 29.25], [4.89, 7.06, 29.19], [1.91, 7.09, 29.34], [2.08, 10.1, 29.19], [0.55, 8.54, 28.0], [3.48, 17.43, 50.61], [2.15, 16.1, 49.37], [1.86, 1.33, 49.61], [4.83, 1.05, 49.36], [5.11, 4.0, 49.61], [0.53, 17.43, 48.03], [3.49, 2.66, 48.03], [4.97, 4.14, 46.63], [4.97, 1.18, 46.56], [2.01, 1.18, 46.63], [2.01, 15.96, 46.56], [3.49, 17.43, 45.15], [0.53, 2.66, 45.15], [2.01, 15.95, 43.7], [2.01, 1.18, 43.7], [4.97, 1.18, 43.7], [4.97, 4.14, 43.7], [0.53, 17.43, 42.25], [3.49, 2.66, 42.25], [4.97, 4.14, 40.8], [4.97, 1.18, 40.8], [2.01, 1.18, 40.8], [2.01, 15.95, 40.8], [3.49, 17.43, 39.34], [0.53, 2.66, 39.34], [2.01, 4.14, 37.89], [2.01, 1.18, 37.89], [4.97, 1.18, 37.89], [4.97, 4.14, 37.89], [0.53, 17.43, 36.44], [3.49, 2.66, 36.44], [4.97, 4.14, 34.99], [4.97, 1.18, 34.99], [2.01, 1.18, 34.99], [2.01, 4.14, 34.99], [3.49, 17.43, 33.53], [0.53, 2.66, 33.53], [1.99, 4.13, 32.02], [2.02, 1.19, 32.11], [4.98, 1.2, 32.08], [4.96, 4.13, 32.0], [0.54, 17.42, 30.72], [3.44, 2.63, 30.57], [5.01, 4.12, 28.56], [5.01, 1.16, 29.2], [2.06, 1.16, 29.24], [1.98, 4.11, 29.05], [0.59, 2.4, 27.63], [3.48, 11.52, 50.61], [2.15, 10.19, 49.37], [1.86, 13.15, 49.61], [4.83, 12.86, 49.36], [5.11, 15.82, 49.61], [0.53, 11.53, 48.03], [3.49, 14.48, 48.03], [4.97, 15.95, 46.63], [4.97, 13.0, 46.56], [2.01, 13.0, 46.63], [2.01, 10.05, 46.56], [3.49, 11.52, 45.15], [0.53, 14.48, 45.15], [2.01, 10.05, 43.7], [2.01, 13.0, 43.7], [4.97, 13.0, 43.7], [4.97, 15.95, 43.7], [0.53, 11.52, 42.25], [3.49, 14.48, 42.25], [4.97, 15.95, 40.8], [4.97, 13.0, 40.8], [2.01, 13.0, 40.8], [2.01, 10.05, 40.8], [3.49, 11.52, 39.34], [0.53, 14.48, 39.34], [2.01, 15.95, 37.89], [2.01, 13.0, 37.89], [4.97, 13.0, 37.89], [4.97, 15.95, 37.89], [0.53, 11.52, 36.44], [3.49, 14.48, 36.44], [4.97, 15.95, 34.99], [4.97, 13.0, 34.99], [2.01, 13.0, 34.99], [2.01, 15.95, 34.99], [3.49, 11.52, 33.53], [0.53, 14.48, 33.53], [2.01, 15.95, 32.11], [2.01, 13.0, 32.04], [4.97, 13.01, 32.05], [4.97, 15.96, 32.15], [0.51, 11.54, 30.6], [3.52, 14.48, 30.65], [5.01, 15.97, 29.35], [4.98, 13.05, 29.11], [2.14, 13.02, 28.95], [2.08, 16.03, 29.24], [0.51, 14.69, 27.92]], "largest_force_eV_per_A": 0.064}, "notes_on_the_results": {"warnings": ["LaOS's bare levels, and so the dipole, are those of its partly filled plane, and may be far from a real surface's. So may the line-up, where the crystals hardly bond.", "The slab of TiCoSb carries a field, by which its levels are put 0.24 eV higher at the interface than in its middle. The values are less sure for that.", "Alone, the slab of TiCoSb has states deep in its gap, as a face that isn't fully reconstructed does. Its bare levels, the dipole and the work may therefore be far from a real surface's, and so may the line-up where the crystals hardly bond.", "The joined cell has next to no gap in r²SCAN, so the offsets depend on how the states there are filled.", "The joined cell has rearranged, moving an atom of S in LaOS by 1.8 Å, and another search could end elsewhere.", "The crystals have begun to react or mix, and the values include that. These atoms have lost at least half of their shortest bonds to their own crystal, and are bonded to the other: 3 S of LaOS (from S to Co) and 2 O of LaOS (from La to Ti).", "Alone, the slab of LaOS has rearranged, moving an atom of S by 1.2 Å, much as in the joined cell. Its bare levels are that slab's, and the work is measured against it."]}, "run_times": ["structure search with the learned potential PET-MAD and D3 (252 atoms): 610 s on 16 vCPUs (Intel Xeon).", "r²SCAN+rVV10 potentials and edges of a bulk crystal in our DFT code, 2 runs (3 to 12 atoms): 8 to 10 s each on 16 vCPUs (AMD EPYC, Intel Xeon).", "HSE06 band edges of a bulk crystal in our DFT code, 2 runs (3 to 12 atoms): 9 to 12 s each on 16 vCPUs (AMD EPYC).", "r²SCAN+rVV10 relaxation of a slab in our DFT code (252 atoms): 1,692 s on 60 vCPUs (Intel Xeon).", "r²SCAN+rVV10 single point of a slab in our DFT code (252 atoms): 507 s on 60 vCPUs (Intel Xeon).", "r²SCAN+rVV10 relaxation of a slab in our DFT code, 2 runs (108 to 144 atoms): 202 to 599 s each on 16 vCPUs (AMD EPYC, Intel Xeon).", "r²SCAN+rVV10 single point of a slab in our DFT code, 2 runs (108 to 144 atoms): 107 to 479 s each on 16 vCPUs (AMD EPYC, Intel Xeon)."]}